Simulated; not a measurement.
{"series": "Thermal ALD from Ru(acac)3 and Al(CH3)3", "what_changes": "the film or its face", "about": "These values are gathered from the members' own records, and the series may have further members that aren't given here. A pair of members is compared in the methods that have both. The methods disagree on it if two put it in opposite orders, each by more than any stated margin, and it's otherwise too close to tell if one is within that margin. Signs are counted likewise. A percentage is null where the mean size is within the margin. Agreement between methods doesn't show that they're right.", "quantities": [{"quantity": "the lowest temperature at which one dose of the precursor by itself leaves a C atom a nm² in broken ligands, in K", "methods_and_checks": ["Our own mean-field simulations of thermal ALD on one face of the film, every 25 °C from 50 to 650 °C, with rate constants from plane-wave DFT: rev-vdW-DF2's structures and vibrations, and each functional's single points. Doses are 10 Pa of the precursor for 2 s and 100 Pa of each co-reactant for 10 s. optB88-vdW is close kin to rev-vdW-DF2, and RPBE has no dispersion, which can give a molecule a false barrier to landing. The model has only the film's own surface and buries free carbon only where a quantity says so, so it can miss the decomposition that ends a real window. It assumes that by-products never return, so that an uphill cycle can run, that a dose of Si or B limits itself, and that just one layer of a compound film can react in a cycle, and mixes freely. It also assumes that H and a co-reactant's own species don't crowd the precursor's, though in DFT's layers they do. Many windows rest on that, so a note gives rev-vdW-DF2's value with shared crowding where it differs. Each cycle has its own list of steps, whose choice can change a carbon-bearing precursor's growth hundreds of times, and decide whether there is any. A full layer can jam, since a step's products need their whole size in it, which can give a false lack of growth. Growth can be very sensitive to those sizes: making one residue 7% smaller cut one cycle's a hundredfold, and giving fragments that differ only in H their own sizes, in place of one, moved some onsets by over 200 K, in several functionals alike. Growth counts as the film's where it's near its composition, the precursor doesn't go on depositing with its residues, and no one foreign solid stays favoured, with over one atom a nm² of its foreign elements on the face, through all the doses (in unlimited growth, the precursor's) of the last cycle, or of most of the last ones where they swing. One usually is after some dose, so a real film may be impure. Growth doesn't count as self-limited where a longer dose of the precursor, or of a co-reactant with Al or Zn, was found to raise the deposit steeply, to several layers. All four functionals put every checked deposition from a halide, a carbonyl or RuO4 too far uphill, by about half of its enthalpy's mean size, so a lack of growth, or etching, may be false even where they agree. This model missed our pass mark against published processes (70% of each outcome right, and temperatures within 50 K, better than guessing their median and 75% in order). So did an earlier version, whose cases guided its changes. It ran at its own doses, on flat faces, and is fitted to no case, but wasn't built blind to any. Growth counted, self-limited or not, at any temperature that the paper tried, unless one foreign solid stayed favoured. The figures are rev-vdW-DF2's. Its new cases are too few for a pass. Of 6 processes that grew the metal, it grew it in 3, but all of those are just old cases with one more dose. In 6 that grew an oxide or a nitride, it grew no metal, but nothing else either. For 7 precursors, its temperatures of decomposition were a mean 219 K from the published ones (42% of the absolute temperature; +162 K with its sign), or 120 K (23%; +40 K) if their carbon can become graphite, against 85 K for guessing their median. Many of the published ones are only upper bounds, and one is disputed. On the old cases, which are no test of the changes, it grew the metal in 19 of the 24 that did (RPBE in 4, and rev-vdW-DF2 in 2 if every adsorbate crowds every other), and wrongly in 3 of the 11 that didn't. It was off by 78 K (16%; +58 K) in 18 lowest reported temperatures of growth, against 47 K for guessing, and by 267 K (50%; +255 K) in 8 of decomposition, or 126 K (24%; +37 K) with graphite, against 86 K. Temperatures outside 50 to 650 °C count as those ends, and without graphite 9 of the 15 precursors didn't decompose below 650 °C. Most of the processes that grew the metal burn the ligands of Ru, Rh or Ir, and none confirms the model's growth from a chloride, or of a silicide or an aluminide. The model also missed our pass mark on published processes for Co, Cu, Ni, Pt, W and four nitrides, with no silicide or aluminide among them. They were listed beforehand, but the model was then changed after runs on closely related cycles, and a few weren't calculated. In rev-vdW-DF2 it grew the metal in 13 of 15 that did (7 if every adsorbate crowds every other, and 4 in RPBE), though two of those were only a Cu precursor's own decomposition. The count stayed at 13 until more of nitrogen's steps were added, which made it 14, but that came after these results had been seen, so the gain is no test. It grew the metal in just 2 of 12 more that had been set aside as poorer tests. It grew a conducting nitride in 2 of 10 that did, and only from 450 °C. Of 28 that gave an oxide, another nitride or nothing, it wrongly grew the conductor in 11 (4 with that crowding), and nothing in 14. With O₂ or O₃ as the only co-reactant, all 12 processes of Co, Cu, Ni and W really gave oxides, but it gave the metal in 7. It was off by a mean 122 K (23% of the absolute temperature; +89 K with its sign) in 11 lowest reported temperatures of growth, most of all on the nitrides, against 79 K for guessing their median. In 11 temperatures of decomposition, many only bounds and none on Cu or Ni, it was off by 264 K (51%; +264 K), or 135 K (26%; +84 K) with graphite, against 66 K. Those figures count as 650 °C the 2 that didn't grow below that, and the 7 that didn't decompose (1 with graphite)."], "members": [{"member": "Ru(0001)", "note": "None up to 923 K in RPBE. Perhaps lower in rev-vdW-DF2, r²SCAN+rVV10 and optB88-vdW. The precursor's carbon has no sink in the model's main runs, so any that stays shuts the face, and limits the growth by assumption. A lack of deposition by the precursor alone, or a window's upper end, is therefore no sign that it's stable. In the other limit, if its carbon can also become graphite with no barrier, which may be too easy, the precursor alone first goes on depositing at 175 °C in rev-vdW-DF2. Only bare C atoms and chains become graphite, so any other fragments can jam the face, and delay that by over 100 K.", "rev-vdW-DF2": 323.0, "r²SCAN+rVV10": 323.0, "optB88-vdW": 323.0}, {"member": "Ru(10-11)", "note": "Perhaps lower in rev-vdW-DF2, r²SCAN+rVV10, optB88-vdW and RPBE. As the precursor lands, a ligand already lets go of much of its hold on the metal, so its binding includes that, and its first barriers aren't those of the whole molecule. Whether a search finds such a form is partly chance, and can make similar precursors' binding differ by over 2 eV. The precursor's carbon has no sink in the model's main runs, so any that stays shuts the face, and limits the growth by assumption. A lack of deposition by the precursor alone, or a window's upper end, is therefore no sign that it's stable. In the other limit, if its carbon can also become graphite with no barrier, which may be too easy, the precursor alone first goes on depositing at 175 °C in rev-vdW-DF2. Only bare C atoms and chains become graphite, so any other fragments can jam the face, and delay that by over 100 K.", "rev-vdW-DF2": 323.0, "r²SCAN+rVV10": 323.0, "optB88-vdW": 323.0, "RPBE": 323.0}, {"member": "Ru(10-15)", "note": "Perhaps lower in rev-vdW-DF2, r²SCAN+rVV10, optB88-vdW and RPBE. In the model all sites are alike, and each fragment and top has the best place that was found, so on this face every site can act as the step's edge, and the terraces have no paths of their own. As the precursor lands, a ligand already lets go of much of its hold on the metal, so its binding includes that, and its first barriers aren't those of the whole molecule. Whether a search finds such a form is partly chance, and can make similar precursors' binding differ by over 2 eV. The precursor's carbon has no sink in the model's main runs, so any that stays shuts the face, and limits the growth by assumption. A lack of deposition by the precursor alone, or a window's upper end, is therefore no sign that it's stable. In the other limit, if its carbon can also become graphite with no barrier, which may be too easy, the precursor alone first goes on depositing at 250 °C in rev-vdW-DF2. Only bare C atoms and chains become graphite, so any other fragments can jam the face, and delay that by over 100 K.", "rev-vdW-DF2": 323.0, "r²SCAN+rVV10": 323.0, "optB88-vdW": 323.0, "RPBE": 323.0}, {"member": "RuAl(100)", "note": "Perhaps lower in rev-vdW-DF2, r²SCAN+rVV10 and optB88-vdW. The precursor's carbon has no sink in the model's main runs, so any that stays shuts the face, and limits the growth by assumption. A lack of deposition by the precursor alone, or a window's upper end, is therefore no sign that it's stable. In the other limit, if its carbon can also become graphite with no barrier, which may be too easy, the precursor alone still stops up to 650 °C in rev-vdW-DF2. Other residues, or fragments that don't reach bare C, can still shut the face, so that is no sign of stability either. Near or below the simulated amounts of O*, DFT's layers rebuild the face or react, so their saturation is unsure, and a real face may go on reacting.", "rev-vdW-DF2": 323.0, "r²SCAN+rVV10": 323.0, "optB88-vdW": 323.0, "RPBE": 348.0}, {"member": "RuAl(110)", "note": "None up to 923 K in RPBE. Perhaps lower in rev-vdW-DF2, r²SCAN+rVV10 and optB88-vdW. As the precursor lands, a ligand already lets go of much of its hold on the metal, so its binding includes that, and its first barriers aren't those of the whole molecule. Whether a search finds such a form is partly chance, and can make similar precursors' binding differ by over 2 eV. The precursor's carbon has no sink in the model's main runs, so any that stays shuts the face, and limits the growth by assumption. A lack of deposition by the precursor alone, or a window's upper end, is therefore no sign that it's stable. In the other limit, if its carbon can also become graphite with no barrier, which may be too easy, the precursor alone first goes on depositing at 500 °C in rev-vdW-DF2. Only bare C atoms and chains become graphite, so any other fragments can jam the face, and delay that by over 100 K.", "rev-vdW-DF2": 323.0, "r²SCAN+rVV10": 323.0, "optB88-vdW": 323.0}], "agreement": {"margin": 25.0, "all methods but RPBE": {"on_each_member's_sign": {"agree": 5, "disagree": 0}, "on_each_pair's_order": {"agree": 0, "disagree": 0, "too_close_to_tell": 10}}, "all methods": {"on_each_member's_sign": {"agree": 5, "disagree": 0}, "on_each_pair's_order": {"agree": 0, "disagree": 0, "too_close_to_tell": 10}}, "r²SCAN+rVV10 against rev-vdW-DF2": {"on_each_member's_sign": {"agree": 5, "disagree": 0}, "on_each_pair's_order": {"agree": 0, "disagree": 0, "too_close_to_tell": 10}, "mean_difference": 0.0, "mean_absolute_difference_as_percent_of_the_mean_size": 0.0, "mean_absolute_difference_in_changes_between_members_as_percent_of_their_mean_size": null}, "optB88-vdW against rev-vdW-DF2": {"on_each_member's_sign": {"agree": 5, "disagree": 0}, "on_each_pair's_order": {"agree": 0, "disagree": 0, "too_close_to_tell": 10}, "mean_difference": 0.0, "mean_absolute_difference_as_percent_of_the_mean_size": 0.0, "mean_absolute_difference_in_changes_between_members_as_percent_of_their_mean_size": null}, "RPBE against rev-vdW-DF2": {"on_each_member's_sign": {"agree": 3, "disagree": 0}, "on_each_pair's_order": {"agree": 0, "disagree": 0, "too_close_to_tell": 3}, "mean_difference": 8.33, "mean_absolute_difference_as_percent_of_the_mean_size": 2.6, "mean_absolute_difference_in_changes_between_members_as_percent_of_their_mean_size": null}}}, {"quantity": "the lowest temperature at which the precursor by itself goes on depositing if its carbon can also become graphite with no barrier, in K", "methods_and_checks": ["Our own mean-field simulations of thermal ALD on one face of the film, every 25 °C from 50 to 650 °C, with rate constants from plane-wave DFT: rev-vdW-DF2's structures and vibrations, and each functional's single points. Doses are 10 Pa of the precursor for 2 s and 100 Pa of each co-reactant for 10 s. optB88-vdW is close kin to rev-vdW-DF2, and RPBE has no dispersion, which can give a molecule a false barrier to landing. The model has only the film's own surface and buries free carbon only where a quantity says so, so it can miss the decomposition that ends a real window. It assumes that by-products never return, so that an uphill cycle can run, that a dose of Si or B limits itself, and that just one layer of a compound film can react in a cycle, and mixes freely. It also assumes that H and a co-reactant's own species don't crowd the precursor's, though in DFT's layers they do. Many windows rest on that, so a note gives rev-vdW-DF2's value with shared crowding where it differs. Each cycle has its own list of steps, whose choice can change a carbon-bearing precursor's growth hundreds of times, and decide whether there is any. A full layer can jam, since a step's products need their whole size in it, which can give a false lack of growth. Growth can be very sensitive to those sizes: making one residue 7% smaller cut one cycle's a hundredfold, and giving fragments that differ only in H their own sizes, in place of one, moved some onsets by over 200 K, in several functionals alike. Growth counts as the film's where it's near its composition, the precursor doesn't go on depositing with its residues, and no one foreign solid stays favoured, with over one atom a nm² of its foreign elements on the face, through all the doses (in unlimited growth, the precursor's) of the last cycle, or of most of the last ones where they swing. One usually is after some dose, so a real film may be impure. Growth doesn't count as self-limited where a longer dose of the precursor, or of a co-reactant with Al or Zn, was found to raise the deposit steeply, to several layers. All four functionals put every checked deposition from a halide, a carbonyl or RuO4 too far uphill, by about half of its enthalpy's mean size, so a lack of growth, or etching, may be false even where they agree. This model missed our pass mark against published processes (70% of each outcome right, and temperatures within 50 K, better than guessing their median and 75% in order). So did an earlier version, whose cases guided its changes. It ran at its own doses, on flat faces, and is fitted to no case, but wasn't built blind to any. Growth counted, self-limited or not, at any temperature that the paper tried, unless one foreign solid stayed favoured. The figures are rev-vdW-DF2's. Its new cases are too few for a pass. Of 6 processes that grew the metal, it grew it in 3, but all of those are just old cases with one more dose. In 6 that grew an oxide or a nitride, it grew no metal, but nothing else either. For 7 precursors, its temperatures of decomposition were a mean 219 K from the published ones (42% of the absolute temperature; +162 K with its sign), or 120 K (23%; +40 K) if their carbon can become graphite, against 85 K for guessing their median. Many of the published ones are only upper bounds, and one is disputed. On the old cases, which are no test of the changes, it grew the metal in 19 of the 24 that did (RPBE in 4, and rev-vdW-DF2 in 2 if every adsorbate crowds every other), and wrongly in 3 of the 11 that didn't. It was off by 78 K (16%; +58 K) in 18 lowest reported temperatures of growth, against 47 K for guessing, and by 267 K (50%; +255 K) in 8 of decomposition, or 126 K (24%; +37 K) with graphite, against 86 K. Temperatures outside 50 to 650 °C count as those ends, and without graphite 9 of the 15 precursors didn't decompose below 650 °C. Most of the processes that grew the metal burn the ligands of Ru, Rh or Ir, and none confirms the model's growth from a chloride, or of a silicide or an aluminide. The model also missed our pass mark on published processes for Co, Cu, Ni, Pt, W and four nitrides, with no silicide or aluminide among them. They were listed beforehand, but the model was then changed after runs on closely related cycles, and a few weren't calculated. In rev-vdW-DF2 it grew the metal in 13 of 15 that did (7 if every adsorbate crowds every other, and 4 in RPBE), though two of those were only a Cu precursor's own decomposition. The count stayed at 13 until more of nitrogen's steps were added, which made it 14, but that came after these results had been seen, so the gain is no test. It grew the metal in just 2 of 12 more that had been set aside as poorer tests. It grew a conducting nitride in 2 of 10 that did, and only from 450 °C. Of 28 that gave an oxide, another nitride or nothing, it wrongly grew the conductor in 11 (4 with that crowding), and nothing in 14. With O₂ or O₃ as the only co-reactant, all 12 processes of Co, Cu, Ni and W really gave oxides, but it gave the metal in 7. It was off by a mean 122 K (23% of the absolute temperature; +89 K with its sign) in 11 lowest reported temperatures of growth, most of all on the nitrides, against 79 K for guessing their median. In 11 temperatures of decomposition, many only bounds and none on Cu or Ni, it was off by 264 K (51%; +264 K), or 135 K (26%; +84 K) with graphite, against 66 K. Those figures count as 650 °C the 2 that didn't grow below that, and the 7 that didn't decompose (1 with graphite)."], "members": [{"member": "Ru(0001)", "note": "No temperature can be given in RPBE. The precursor's carbon has no sink in the model's main runs, so any that stays shuts the face, and limits the growth by assumption. A lack of deposition by the precursor alone, or a window's upper end, is therefore no sign that it's stable. In the other limit, if its carbon can also become graphite with no barrier, which may be too easy, the precursor alone first goes on depositing at 175 °C in rev-vdW-DF2. Only bare C atoms and chains become graphite, so any other fragments can jam the face, and delay that by over 100 K.", "rev-vdW-DF2": 448.0, "r²SCAN+rVV10": 498.0, "optB88-vdW": 448.0}, {"member": "Ru(10-11)", "note": "No temperature can be given in RPBE. As the precursor lands, a ligand already lets go of much of its hold on the metal, so its binding includes that, and its first barriers aren't those of the whole molecule. Whether a search finds such a form is partly chance, and can make similar precursors' binding differ by over 2 eV. The precursor's carbon has no sink in the model's main runs, so any that stays shuts the face, and limits the growth by assumption. A lack of deposition by the precursor alone, or a window's upper end, is therefore no sign that it's stable. In the other limit, if its carbon can also become graphite with no barrier, which may be too easy, the precursor alone first goes on depositing at 175 °C in rev-vdW-DF2. Only bare C atoms and chains become graphite, so any other fragments can jam the face, and delay that by over 100 K.", "rev-vdW-DF2": 448.0, "r²SCAN+rVV10": 473.0, "optB88-vdW": 448.0}, {"member": "Ru(10-15)", "note": "No temperature can be given in RPBE. With shared crowding, 548 K. In the model all sites are alike, and each fragment and top has the best place that was found, so on this face every site can act as the step's edge, and the terraces have no paths of their own. As the precursor lands, a ligand already lets go of much of its hold on the metal, so its binding includes that, and its first barriers aren't those of the whole molecule. Whether a search finds such a form is partly chance, and can make similar precursors' binding differ by over 2 eV. The precursor's carbon has no sink in the model's main runs, so any that stays shuts the face, and limits the growth by assumption. A lack of deposition by the precursor alone, or a window's upper end, is therefore no sign that it's stable. In the other limit, if its carbon can also become graphite with no barrier, which may be too easy, the precursor alone first goes on depositing at 250 °C in rev-vdW-DF2. Only bare C atoms and chains become graphite, so any other fragments can jam the face, and delay that by over 100 K.", "rev-vdW-DF2": 523.0, "r²SCAN+rVV10": 548.0, "optB88-vdW": 523.0}, {"member": "RuAl(100)", "note": "No temperature can be given in rev-vdW-DF2, r²SCAN+rVV10, optB88-vdW and RPBE. With shared crowding, 923 K. The precursor's carbon has no sink in the model's main runs, so any that stays shuts the face, and limits the growth by assumption. A lack of deposition by the precursor alone, or a window's upper end, is therefore no sign that it's stable. In the other limit, if its carbon can also become graphite with no barrier, which may be too easy, the precursor alone still stops up to 650 °C in rev-vdW-DF2. Other residues, or fragments that don't reach bare C, can still shut the face, so that is no sign of stability either. Near or below the simulated amounts of O*, DFT's layers rebuild the face or react, so their saturation is unsure, and a real face may go on reacting."}, {"member": "RuAl(110)", "note": "No temperature can be given in RPBE. With shared crowding, 698 K. As the precursor lands, a ligand already lets go of much of its hold on the metal, so its binding includes that, and its first barriers aren't those of the whole molecule. Whether a search finds such a form is partly chance, and can make similar precursors' binding differ by over 2 eV. The precursor's carbon has no sink in the model's main runs, so any that stays shuts the face, and limits the growth by assumption. A lack of deposition by the precursor alone, or a window's upper end, is therefore no sign that it's stable. In the other limit, if its carbon can also become graphite with no barrier, which may be too easy, the precursor alone first goes on depositing at 500 °C in rev-vdW-DF2. Only bare C atoms and chains become graphite, so any other fragments can jam the face, and delay that by over 100 K.", "rev-vdW-DF2": 773.0, "r²SCAN+rVV10": 748.0, "optB88-vdW": 798.0}], "agreement": {"margin": 25.0, "all methods": {"on_each_member's_sign": {"agree": 4, "disagree": 0}, "on_each_pair's_order": {"agree": 5, "disagree": 0, "too_close_to_tell": 1}}, "r²SCAN+rVV10 against rev-vdW-DF2": {"on_each_member's_sign": {"agree": 4, "disagree": 0}, "on_each_pair's_order": {"agree": 5, "disagree": 0, "too_close_to_tell": 1}, "mean_difference": 18.8, "mean_absolute_difference_as_percent_of_the_mean_size": 5.7, "mean_absolute_difference_in_changes_between_members_as_percent_of_their_mean_size": 21.4}, "optB88-vdW against rev-vdW-DF2": {"on_each_member's_sign": {"agree": 4, "disagree": 0}, "on_each_pair's_order": {"agree": 5, "disagree": 0, "too_close_to_tell": 1}, "mean_difference": 6.25, "mean_absolute_difference_as_percent_of_the_mean_size": 1.1, "mean_absolute_difference_in_changes_between_members_as_percent_of_their_mean_size": 7.1}}}, {"quantity": "the width of the film's window of self-limited growth up to 400 °C, in K (25 for each temperature in it)", "methods_and_checks": ["Our own mean-field simulations of thermal ALD on one face of the film, every 25 °C from 50 to 650 °C, with rate constants from plane-wave DFT: rev-vdW-DF2's structures and vibrations, and each functional's single points. Doses are 10 Pa of the precursor for 2 s and 100 Pa of each co-reactant for 10 s. optB88-vdW is close kin to rev-vdW-DF2, and RPBE has no dispersion, which can give a molecule a false barrier to landing. The model has only the film's own surface and buries free carbon only where a quantity says so, so it can miss the decomposition that ends a real window. It assumes that by-products never return, so that an uphill cycle can run, that a dose of Si or B limits itself, and that just one layer of a compound film can react in a cycle, and mixes freely. It also assumes that H and a co-reactant's own species don't crowd the precursor's, though in DFT's layers they do. Many windows rest on that, so a note gives rev-vdW-DF2's value with shared crowding where it differs. Each cycle has its own list of steps, whose choice can change a carbon-bearing precursor's growth hundreds of times, and decide whether there is any. A full layer can jam, since a step's products need their whole size in it, which can give a false lack of growth. Growth can be very sensitive to those sizes: making one residue 7% smaller cut one cycle's a hundredfold, and giving fragments that differ only in H their own sizes, in place of one, moved some onsets by over 200 K, in several functionals alike. Growth counts as the film's where it's near its composition, the precursor doesn't go on depositing with its residues, and no one foreign solid stays favoured, with over one atom a nm² of its foreign elements on the face, through all the doses (in unlimited growth, the precursor's) of the last cycle, or of most of the last ones where they swing. One usually is after some dose, so a real film may be impure. Growth doesn't count as self-limited where a longer dose of the precursor, or of a co-reactant with Al or Zn, was found to raise the deposit steeply, to several layers. All four functionals put every checked deposition from a halide, a carbonyl or RuO4 too far uphill, by about half of its enthalpy's mean size, so a lack of growth, or etching, may be false even where they agree. This model missed our pass mark against published processes (70% of each outcome right, and temperatures within 50 K, better than guessing their median and 75% in order). So did an earlier version, whose cases guided its changes. It ran at its own doses, on flat faces, and is fitted to no case, but wasn't built blind to any. Growth counted, self-limited or not, at any temperature that the paper tried, unless one foreign solid stayed favoured. The figures are rev-vdW-DF2's. Its new cases are too few for a pass. Of 6 processes that grew the metal, it grew it in 3, but all of those are just old cases with one more dose. In 6 that grew an oxide or a nitride, it grew no metal, but nothing else either. For 7 precursors, its temperatures of decomposition were a mean 219 K from the published ones (42% of the absolute temperature; +162 K with its sign), or 120 K (23%; +40 K) if their carbon can become graphite, against 85 K for guessing their median. Many of the published ones are only upper bounds, and one is disputed. On the old cases, which are no test of the changes, it grew the metal in 19 of the 24 that did (RPBE in 4, and rev-vdW-DF2 in 2 if every adsorbate crowds every other), and wrongly in 3 of the 11 that didn't. It was off by 78 K (16%; +58 K) in 18 lowest reported temperatures of growth, against 47 K for guessing, and by 267 K (50%; +255 K) in 8 of decomposition, or 126 K (24%; +37 K) with graphite, against 86 K. Temperatures outside 50 to 650 °C count as those ends, and without graphite 9 of the 15 precursors didn't decompose below 650 °C. Most of the processes that grew the metal burn the ligands of Ru, Rh or Ir, and none confirms the model's growth from a chloride, or of a silicide or an aluminide. The model also missed our pass mark on published processes for Co, Cu, Ni, Pt, W and four nitrides, with no silicide or aluminide among them. They were listed beforehand, but the model was then changed after runs on closely related cycles, and a few weren't calculated. In rev-vdW-DF2 it grew the metal in 13 of 15 that did (7 if every adsorbate crowds every other, and 4 in RPBE), though two of those were only a Cu precursor's own decomposition. The count stayed at 13 until more of nitrogen's steps were added, which made it 14, but that came after these results had been seen, so the gain is no test. It grew the metal in just 2 of 12 more that had been set aside as poorer tests. It grew a conducting nitride in 2 of 10 that did, and only from 450 °C. Of 28 that gave an oxide, another nitride or nothing, it wrongly grew the conductor in 11 (4 with that crowding), and nothing in 14. With O₂ or O₃ as the only co-reactant, all 12 processes of Co, Cu, Ni and W really gave oxides, but it gave the metal in 7. It was off by a mean 122 K (23% of the absolute temperature; +89 K with its sign) in 11 lowest reported temperatures of growth, most of all on the nitrides, against 79 K for guessing their median. In 11 temperatures of decomposition, many only bounds and none on Cu or Ni, it was off by 264 K (51%; +264 K), or 135 K (26%; +84 K) with graphite, against 66 K. Those figures count as 650 °C the 2 that didn't grow below that, and the 7 that didn't decompose (1 with graphite)."], "members": [{"member": "Ru(0001)", "note": "The precursor's carbon has no sink in the model's main runs, so any that stays shuts the face, and limits the growth by assumption. A lack of deposition by the precursor alone, or a window's upper end, is therefore no sign that it's stable. In the other limit, if its carbon can also become graphite with no barrier, which may be too easy, the precursor alone first goes on depositing at 175 °C in rev-vdW-DF2. Only bare C atoms and chains become graphite, so any other fragments can jam the face, and delay that by over 100 K.", "rev-vdW-DF2": 0.0, "r²SCAN+rVV10": 0.0, "optB88-vdW": 0.0, "RPBE": 0.0}, {"member": "Ru(10-11)", "note": "As the precursor lands, a ligand already lets go of much of its hold on the metal, so its binding includes that, and its first barriers aren't those of the whole molecule. Whether a search finds such a form is partly chance, and can make similar precursors' binding differ by over 2 eV. The precursor's carbon has no sink in the model's main runs, so any that stays shuts the face, and limits the growth by assumption. A lack of deposition by the precursor alone, or a window's upper end, is therefore no sign that it's stable. In the other limit, if its carbon can also become graphite with no barrier, which may be too easy, the precursor alone first goes on depositing at 175 °C in rev-vdW-DF2. Only bare C atoms and chains become graphite, so any other fragments can jam the face, and delay that by over 100 K.", "rev-vdW-DF2": 0.0, "r²SCAN+rVV10": 0.0, "optB88-vdW": 0.0, "RPBE": 0.0}, {"member": "Ru(10-15)", "note": "In the model all sites are alike, and each fragment and top has the best place that was found, so on this face every site can act as the step's edge, and the terraces have no paths of their own. As the precursor lands, a ligand already lets go of much of its hold on the metal, so its binding includes that, and its first barriers aren't those of the whole molecule. Whether a search finds such a form is partly chance, and can make similar precursors' binding differ by over 2 eV. The precursor's carbon has no sink in the model's main runs, so any that stays shuts the face, and limits the growth by assumption. A lack of deposition by the precursor alone, or a window's upper end, is therefore no sign that it's stable. In the other limit, if its carbon can also become graphite with no barrier, which may be too easy, the precursor alone first goes on depositing at 250 °C in rev-vdW-DF2. Only bare C atoms and chains become graphite, so any other fragments can jam the face, and delay that by over 100 K.", "rev-vdW-DF2": 0.0, "r²SCAN+rVV10": 0.0, "optB88-vdW": 0.0, "RPBE": 0.0}, {"member": "RuAl(100)", "note": "The precursor's carbon has no sink in the model's main runs, so any that stays shuts the face, and limits the growth by assumption. A lack of deposition by the precursor alone, or a window's upper end, is therefore no sign that it's stable. In the other limit, if its carbon can also become graphite with no barrier, which may be too easy, the precursor alone still stops up to 650 °C in rev-vdW-DF2. Other residues, or fragments that don't reach bare C, can still shut the face, so that is no sign of stability either. Near or below the simulated amounts of O*, DFT's layers rebuild the face or react, so their saturation is unsure, and a real face may go on reacting.", "rev-vdW-DF2": 0.0, "r²SCAN+rVV10": 0.0, "optB88-vdW": 0.0, "RPBE": 0.0}, {"member": "RuAl(110)", "note": "As the precursor lands, a ligand already lets go of much of its hold on the metal, so its binding includes that, and its first barriers aren't those of the whole molecule. Whether a search finds such a form is partly chance, and can make similar precursors' binding differ by over 2 eV. The precursor's carbon has no sink in the model's main runs, so any that stays shuts the face, and limits the growth by assumption. A lack of deposition by the precursor alone, or a window's upper end, is therefore no sign that it's stable. In the other limit, if its carbon can also become graphite with no barrier, which may be too easy, the precursor alone first goes on depositing at 500 °C in rev-vdW-DF2. Only bare C atoms and chains become graphite, so any other fragments can jam the face, and delay that by over 100 K.", "rev-vdW-DF2": 0.0, "r²SCAN+rVV10": 0.0, "optB88-vdW": 0.0, "RPBE": 0.0}], "agreement": {"margin": 25.0, "all methods but RPBE": {"on_each_member's_sign": {"agree": 0, "disagree": 0, "too_close_to_tell": 5}, "on_each_pair's_order": {"agree": 0, "disagree": 0, "too_close_to_tell": 10}}, "all methods": {"on_each_member's_sign": {"agree": 0, "disagree": 0, "too_close_to_tell": 5}, "on_each_pair's_order": {"agree": 0, "disagree": 0, "too_close_to_tell": 10}}, "r²SCAN+rVV10 against rev-vdW-DF2": {"on_each_member's_sign": {"agree": 0, "disagree": 0, "too_close_to_tell": 5}, "on_each_pair's_order": {"agree": 0, "disagree": 0, "too_close_to_tell": 10}, "mean_difference": 0.0, "mean_absolute_difference_as_percent_of_the_mean_size": null, "mean_absolute_difference_in_changes_between_members_as_percent_of_their_mean_size": null}, "optB88-vdW against rev-vdW-DF2": {"on_each_member's_sign": {"agree": 0, "disagree": 0, "too_close_to_tell": 5}, "on_each_pair's_order": {"agree": 0, "disagree": 0, "too_close_to_tell": 10}, "mean_difference": 0.0, "mean_absolute_difference_as_percent_of_the_mean_size": null, "mean_absolute_difference_in_changes_between_members_as_percent_of_their_mean_size": null}, "RPBE against rev-vdW-DF2": {"on_each_member's_sign": {"agree": 0, "disagree": 0, "too_close_to_tell": 5}, "on_each_pair's_order": {"agree": 0, "disagree": 0, "too_close_to_tell": 10}, "mean_difference": 0.0, "mean_absolute_difference_as_percent_of_the_mean_size": null, "mean_absolute_difference_in_changes_between_members_as_percent_of_their_mean_size": null}}}]}